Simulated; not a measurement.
{"formula": "TaNb3S6", "space_group": "P6_322", "property": "effective masses", "method": {"name": "r²SCAN without spin–orbit coupling or phonons, as the bare bands' conductivity masses, averaged over each edge's carriers at 300 K", "program": "The DFT code and BoltzTraP2 26.3.1", "known_error": "We have no test on magnets, whose masses depend strongly on the functional."}, "notes": ["A carrier's mass is the harmonic mean over directions.", "The distance to the next band is the least at one k-point, among the states within 0.1 eV of the edge.", "Spin–orbit coupling on its heavy atoms can change the masses markedly.", "The moments are held in their order, which a real crystal may have lost at 300 K. Another order, even of nearly the same energy, can halve or double a heavy mass.", "The remaining notes are on the crystal's structure and ground state.", "The magnetic orders were compared without spin–orbit coupling, which is strong on Ta, and can change which is lowest.", "r²SCAN can choose the wrong magnetic order, or give one to a crystal that really has none."], "caution": "Some of these results are doubtful; see the notes after them.", "values": {"electron_mass_mₑ": 0.79, "electron_masses_by_direction_mₑ": {"in the ab plane": 0.95, "along c": 0.59}, "electron_density_of_states_mass_mₑ": 1.6, "effective_density_of_conduction_states_at_300_K_per_cm3": 5e+19, "conduction_bottom_at": "M", "distance_to_the_next_conduction_band_of_its_spin_eV": 0.31, "hole_mass_mₑ": 1.0, "hole_masses_by_direction_mₑ": {"in the ab plane": 1.2, "along c": 0.77}, "hole_density_of_states_mass_mₑ": 1.2, "effective_density_of_valence_states_at_300_K_per_cm3": 3.1e+19, "valence_top_at": "Γ", "distance_to_the_next_valence_band_of_its_spin_eV": 0.0}, "structure": {"cell": {"a": 5.801, "c": 12.583}, "sites": [["Ta", "2c", "1/3", "2/3", 0.25], ["Nb", "2a", 0, 0, 0], ["Nb", "4f", "1/3", "2/3", 0.5028], ["S", "12i", -0.0027, 0.3315, 0.6252]], "relaxed_in": "r²SCAN", "starting_structure": "a guess, made by putting other elements into another crystal's structure, and relaxing or resizing it with learned potentials"}, "ground_state": {"method": "r²SCAN", "program": "dft", "energy_above_hull_meV_per_atom": 41, "magnetic_order": "antiferromagnetic"}, "notes_on_the_results": {"notes": ["The gap of these bands, 0.36 eV, is well under HSE06's, 0.64, but HSE06 can overstate the gaps of such compounds, so either may be the nearer.", "The real crystal may be a metal, without these band edges.", "The remaining notes are on the crystal's structure and ground state.", "Without a U, the gap in r²SCAN of a compound with moments on an open d shell can be several times too narrow."]}, "run_times": {"this_property": ["r²SCAN single point with band energies, 6 runs (20 atoms, 147 k-points, spin-polarised): from 18 s (bands at 6 k-points) to 1.7 min (bands at 320 k-points) on 16 vCPUs (AMD EPYC), summing to 5.5 min.", "BoltzTraP2, band interpolation and Boltzmann transport (20 atoms, 14 bands, 275 irreducible k-points): 25 s on 4 vCPUs (Intel Xeon).", "Together these used 90 vCPU-minutes."]}}